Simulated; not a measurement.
{"subject": "a clean grain boundary", "material": "NiSi2 (fluorite)", "boundary": "Σ5 (210)[001] symmetric tilt boundary", "method": "Plane-wave PAW DFT in our DFT code, at 0 K, without vibrations or spin–orbit coupling. The cell is a periodic bicrystal of 126 atoms, with two equivalent boundaries about 13 Å apart. r²SCAN relaxed its atoms (to 0.01 eV/Å, from a shaken start in place of the program's test for saddles) and its third vector, with the other two held at r²SCAN's bulk lattice. The boundary's energy is the bicrystal's excess over the perfect crystal, on the same k-points in the plane. The work of separation is the energy to part one boundary into two faces in the same repeat, so it has no plastic work and no larger reconstruction. The faces are as the cut leaves them, and may keep part of the boundary. r²SCAN relaxed the faces on a coarser mesh, and their energy is on the bicrystal's. The values in PBEsol and RPBE are single points on r²SCAN's structures, scaled evenly to each method's own bulk volume. The bicrystal's mesh has 54 k-points, a Gaussian smearing of 0.15 eV is extrapolated to none, and the smooth cutoff's middle is 480 eV in r²SCAN, 450 eV in PBEsol and 450 eV in RPBE. The search for lower electronic states was on for these energies.", "search": "Potentials only proposed the structures. 6,243 trials, many with annealing, varied the grains' slide and the boundary's number of atoms, in repeats of up to 3 coincidence cells, at the crystal's own composition. Most ran on the learned potential NEP89, and the learned potential PET-MAD ranked the best. The first two searches, which were independent, did not end on the same energy. r²SCAN relaxed 7 candidates, and this is the lowest that ended soundly, or the simplest within 0.003 J/m² plus 0.7% of it. The cut is the weakest that the potential found among 118 flat and wavy ones, with the two weakest compared in r²SCAN.", "lab_check": "Our energies of conducting compounds' boundaries have no lab check, as we found no usable measurement.", "our_tests": "These are of samples from all our crystals. Of 62 boundaries searched again, about three times as long and from other seeds, 4 fell by 3 to 5% in energy and no other by over 1%. In 30, grains 1.7 times as thick changed the energy by 1.3% on average (at most 6.5%), and the excess volume by 0.03 Å (10% of its mean). Relaxing 13 again, with no symmetry and the program's own tolerances and test for saddles, left 12 within 0.5%, while one grain of the other transformed. On six, VASP's r²SCAN was within 3% of our DFT code's in the work of separation, and in the energy within 4%, or 0.003 J/m² for a twin of 0.02.", "doubts": ["Its work of separation is an upper bound, as a larger repeat or a further search may find a weaker cut.", "Some of these results are doubtful; see the notes after them."], "geometry": {"relation": "The upper grain is the lower one turned by 180° about the boundary's normal.", "disorientation_deg": 36.9, "lower_grain's_directions": {"x": "[001]", "y": "[1-20]"}, "r²SCAN_lattice_constants_A": [5.386, 5.386, 5.386], "in_series": ["symmetric tilt about [001], at 53.1° (the tilt angle, which is 0° on (100))", "symmetric tilt about [11-2], at 101.5° (the tilt angle, which is 0° on (1-10))", "the misorientation of the (310) twin, on other planes through [001], at 45.0° (the plane's inclination to (310))"]}, "boundary_energy_J_m2": {"r²SCAN": 0.953, "PBEsol": 0.893, "RPBE": 0.784}, "r²SCAN_form": {"about": "A bond joins unlike atoms within 2.92 Å, so any between like atoms go uncounted. An atom is disturbed if its nearest shells, of twelve or more atoms, lie, as a root mean square, over a tenth of the shortest bond from their places in either grain. A hole's radius is the distance from its middle to the nearest nucleus. Counts are for one boundary.", "excess_volume_A3_per_A2": 0.22, "repeat_in_coincidence_cells": 2, "repeat's_area_A2": 64.9, "the_boundary's_plane_is": "no mirror or glide plane", "disturbed_atoms_per_nm2": 60.1, "net_bonds_missing_per_nm2": 9.2, "bonds_cut_in_separation_per_nm2": 17.0, "shortest_distances_A": {"bicrystal": {"Ni–Ni": 2.43, "Ni–Si": 2.23, "Si–Si": 2.35}, "bulk": {"Ni–Ni": 3.81, "Ni–Si": 2.33, "Si–Si": 2.69}}, "roomiest_hole's_radius_A": {"bicrystal": 2.45, "bulk": 2.33}}, "r²SCAN_sites": {"about": "The 12 most disturbed of the boundary's unlike sites, and then the bulk's.", "columns": ["element", "height_over_the_boundary_A", "in_each_repeat", "bonds", "shortest_bond_A", "mean_bond_A", "voronoi_volume_A3", "bader_charge_e"], "rows": [["Ni", 1.36, 1, 6, 2.27, 2.4, 12.4, -0.36], ["Si", -0.49, 1, 1, 2.24, 2.24, 16.6, 0.18], ["Ni", 0.09, 1, 8, 2.32, 2.45, 12.6, -0.46], ["Si", 0.12, 1, 3, 2.27, 2.29, 14.1, 0.34], ["Si", 0.16, 1, 3, 2.28, 2.33, 14.2, 0.24], ["Si", 0.28, 1, 4, 2.3, 2.36, 13.9, 0.35], ["Ni", 0.41, 1, 9, 2.31, 2.49, 12.9, -0.44], ["Si", 0.1, 1, 3, 2.27, 2.32, 14.2, 0.29], ["Si", -1.02, 1, 3, 2.29, 2.36, 15.1, 0.27], ["Si", 1.3, 1, 4, 2.36, 2.39, 14.0, 0.29], ["Ni", -1.6, 1, 7, 2.25, 2.29, 11.6, -0.94], ["Si", 1.29, 1, 4, 2.26, 2.41, 14.2, 0.33], ["Ni", "bulk", null, 8, 2.33, 2.33, 11.0, -0.98], ["Si", "bulk", null, 4, 2.33, 2.33, 14.0, 0.49]]}, "r²SCAN_other_forms": [{"repeat_in_coincidence_cells": 3, "boundary_energy_J_m2": 0.945, "excess_volume_A3_per_A2": 0.18}, {"repeat_in_coincidence_cells": 2, "boundary_energy_J_m2": 0.971, "excess_volume_A3_per_A2": 0.23}], "r²SCAN_structure": {"about": "The relaxed bicrystal, in Cartesian Å. One boundary lies at z = 12.87, and the other at about 0.", "cell": [[8.079, 6.022, 0.0], [-2.693, 6.022, 0.0], [0.0, 0.0, 25.739]], "atoms": ["Ni 2.70 5.97 0.09", "Si 1.38 4.05 0.10", "Si 4.01 4.06 0.12", "Si -1.51 4.11 0.16", "Si 4.10 9.95 0.28", "Ni 7.93 6.08 0.41", "Si 1.19 1.73 1.26", "Si 6.46 7.84 1.29", "Si 1.62 7.74 1.30", "Ni 4.00 7.81 1.36", "Ni -0.06 3.63 1.91", "Ni 2.57 9.78 1.99", "Si 3.98 5.64 2.29", "Si 1.37 5.45 2.30", "Si -1.40 5.47 2.36", "Si 6.72 5.47 2.42", "Ni 0.00 7.23 3.01", "Ni 5.46 7.24 3.22", "Si 4.02 9.02 3.60", "Si 1.34 3.01 3.65", "Si 4.01 3.03 3.69", "Si -1.32 3.02 3.74", "Ni 2.65 4.87 4.14", "Ni 5.41 10.86 4.20", "Si 1.33 6.63 4.83", "Si -1.31 6.61 4.84", "Si 4.03 6.60 4.87", "Si 6.77 6.60 4.90", "Ni 2.68 8.41 5.49", "Ni 0.06 2.38 5.50", "Si 4.02 4.22 5.99", "Si 4.05 10.21 5.99", "Si 1.37 4.23 6.00", "Si -1.32 4.20 6.01", "Ni 0.02 5.99 6.64", "Ni 5.38 5.96 6.67", "Si 6.75 7.76 7.25", "Si 1.38 1.76 7.27", "Si 4.04 7.77 7.28", "Si 1.36 7.79 7.29", "Ni 5.41 9.59 7.76", "Ni 2.71 3.60 7.77", "Si -1.32 5.36 8.43", "Si 1.35 5.38 8.44", "Si 6.73 5.32 8.46", "Si 4.07 5.35 8.50", "Ni 0.01 1.10 9.03", "Ni 2.71 7.14 9.08", "Si 6.76 8.95 9.54", "Si 1.34 2.97 9.55", "Si 4.08 8.96 9.64", "Si 1.34 8.99 9.64", "Ni 0.01 4.75 10.24", "Ni 5.42 4.71 10.27", "Si 1.40 6.54 10.89", "Si -1.43 6.51 10.92", "Si 4.03 6.45 10.94", "Si 6.82 6.40 10.94", "Ni 2.60 2.26 11.26", "Ni 5.49 8.27 11.27", "Si -1.54 4.23 11.85", "Si 1.51 4.25 11.96", "Si 2.62 9.98 12.38", "Ni 2.69 6.08 12.96", "Si 4.01 8.00 12.97", "Si 1.37 7.99 12.99", "Si 6.90 7.93 13.03", "Si 1.28 2.09 13.15", "Ni -2.54 5.96 13.28", "Si 4.19 10.31 14.13", "Si -1.08 4.20 14.16", "Si 3.76 4.30 14.17", "Ni 1.38 4.23 14.23", "Ni 5.44 8.42 14.78", "Ni 2.81 2.26 14.86", "Si 1.40 6.40 15.16", "Si 4.02 6.60 15.17", "Si 6.79 6.57 15.23", "Si -1.33 6.57 15.29", "Ni 5.38 4.81 15.88", "Ni -0.07 4.80 16.09", "Si 1.37 3.03 16.47", "Si 4.05 9.03 16.52", "Si 1.38 9.01 16.56", "Si 6.71 9.02 16.61", "Ni 2.73 7.18 17.01", "Ni -0.02 1.18 17.07", "Si 4.06 5.41 17.70", "Si 6.70 5.43 17.70", "Si 1.36 5.44 17.74", "Si -1.38 5.44 17.77", "Ni 2.71 3.64 18.35", "Ni 5.33 9.66 18.37", "Si 1.36 7.83 18.85", "Si 1.34 1.84 18.86", "Si 4.01 7.82 18.87", "Si 6.71 7.84 18.88", "Ni 5.37 6.05 19.51", "Ni 0.00 6.08 19.54", "Si -1.36 4.29 20.12", "Si 4.01 10.29 20.14", "Si 1.35 4.27 20.15", "Si 4.02 4.25 20.16", "Ni -0.02 2.45 20.63", "Ni 2.68 8.44 20.64", "Si 6.71 6.68 21.30", "Si 4.03 6.66 21.31", "Si -1.34 6.72 21.33", "Si 1.31 6.70 21.37", "Ni 5.38 10.95 21.90", "Ni 2.68 4.90 21.95", "Si -1.38 3.10 22.41", "Si 4.05 9.08 22.42", "Si 1.31 3.09 22.51", "Si 4.04 3.05 22.51", "Ni 5.38 7.29 23.11", "Ni -0.04 7.33 23.13", "Si 3.99 5.50 23.76", "Si 6.82 5.53 23.78", "Si 1.36 5.60 23.81", "Si -1.44 5.64 23.81", "Ni 2.79 9.78 24.13", "Ni -0.10 3.77 24.14", "Si 6.92 7.82 24.72", "Si 3.88 7.79 24.83", "Si 2.76 2.06 25.25"]}, "notes_on_the_results": {"doubts": ["Few or none of the search's random starts led straight to this form, so a lower one may well exist."]}, "run_times": ["search for the boundary's low forms, on the learned potential NEP89 (in LAMMPS) and the learned potential PET-MAD, 5 runs: 1,209 to 1,641 s each on 16 vCPUs (AMD EPYC, Intel Xeon).", "r²SCAN relaxation of the bulk, in our DFT code (3 atoms): 19 s on 16 vCPUs (AMD EPYC).", "r²SCAN relaxation of one form of the boundary, with single points of it and of the perfect crystal, in our DFT code, 2 runs (192 atoms): 266 to 330 s each on 32 vCPUs (AMD EPYC).", "r²SCAN relaxation of one form of the boundary, with single points of it and of the perfect crystal, in our DFT code, 5 runs (60 to 126 atoms): 129 to 282 s each on 16 vCPUs (AMD EPYC).", "choice of the supercell (252 atoms): 2 s on 16 vCPUs (AMD EPYC).", "r²SCAN relaxation of the boundary's supercell, in our DFT code, 2 runs (252 atoms): 70 to 74 s each on 32 vCPUs (AMD EPYC).", "search for the weakest cut, on the learned potential PET-MAD (126 atoms): 152 s on 16 vCPUs (AMD EPYC).", "r²SCAN relaxation and single point of the cleaved cell, in our DFT code, 2 runs (126 atoms): 439 to 518 s each on 32 vCPUs (AMD EPYC).", "r²SCAN single points of the bicrystal and the perfect crystal, in our DFT code, 3 runs (126 to 192 atoms): 316 to 530 s each on 32 vCPUs (AMD EPYC).", "PBEsol relaxation of the bulk, in our DFT code (3 atoms): 17 s on 16 vCPUs (AMD EPYC).", "PBEsol single points of the bicrystal and the perfect crystal, in our DFT code (126 atoms): 437 s on 16 vCPUs (AMD EPYC).", "PBEsol single point of the cleaved cell, in our DFT code (126 atoms): 175 s on 32 vCPUs (AMD EPYC).", "RPBE relaxation of the bulk, in our DFT code (3 atoms): 24 s on 16 vCPUs (AMD EPYC).", "RPBE single points of the bicrystal and the perfect crystal, in our DFT code (126 atoms): 378 s on 16 vCPUs (AMD EPYC).", "RPBE single point of the cleaved cell, in our DFT code (126 atoms): 217 s on 32 vCPUs (AMD EPYC)."]}